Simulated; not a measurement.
{"material": "P4/mmm CoPt(100) on Fddd Sc₂S₃(001)", "family": "metals on semiconductors and insulators", "design": {"substrate": "Sc2S3", "film": "CoPt", "fit": 1}, "method": "One abrupt interface between two stoichiometric slabs in vacuum, at 0 K, with the film strained to the substrate. Indices are on the axes of each space group's standard setting. Each crystal was relaxed beforehand in r²SCAN+rVV10 in VASP. The learned potential PET-MAD ranked its faces and endings, and with D3 chose the arrangement, and but for magnetic metals and some other magnets set the film's thinning and inner displacements and each slab's far face, which DFT holds as they are. r²SCAN+rVV10 in our DFT code (PAW, 480 eV, dipole correction) relaxed up to 6 Å on each side of the interface, and the same atoms of each slab alone, for up to three pairs of endings. The values are those of the pair with the highest work of separation less the cost of its two cuts, which is the potential's less what the bare slabs gain in DFT. Band edges are those of the unstrained bulk crystals in HSE06, plus any spin–orbit shift from r²SCAN in VASP, lined up by the atoms' potentials in each slab's middle, and followed to the interface along any field there.", "check_against_measurements": {"summary": "The barriers were compared with published measurements on 249 pairs, whatever face was measured and with a pair's two barriers related by its measured gap, and were 0.45 eV off for electrons and 0.53 for holes (root mean square), with the largest misses on wide gaps. Their differences between two substrates under one metal beat predicting none, though for electrons only narrowly without the gaps of over 5 eV, but those between two metals on one substrate didn't: they were 0.44 eV off against 0.38, though 70% of those measured at 0.2 eV or more had the right sign. The works were compared with those of 62 pairs, mostly from liquid drops on ceramics or glass and then raised by 28% (the median by which the solid metals' calculated surface energies exceed their liquids' measured surface tensions), and were 0.76 J/m² too high on average, most of all on nitrides, SiC and diamond, and their differences were worse than predicting none (1.04 against 0.54 J/m²). The dipole is unchecked. Where two metals' barriers were calculated to differ by 0.65 eV or more, the measured difference was typically a third of that, so a ranking of metals is the calculation's, and may not hold in real contacts. The 25 electron barriers that were calculated at 0.6 eV or less, with 1.5 eV or more for holes, were 0.5 eV too low on average. About a fifth of the library was added after this comparison: most of its magnets, ordered alloys and semimetals, every crystal of over 24 atoms, and those with Pr, Nd or a noble gas. Eleven electron barriers with those metals, seven of them Cr's, were then 0.77 eV off, or 0.43 without Cr on BN, which was 2.2 eV too low. Three more were stopped unfinished.", "properties": {"electron barrier": {"bar": "missed, with an error in a change of substrate of 0.63 eV, against a bar of 0.40 and 1.31 for predicting no change", "least_change_taken_as_resolved": "0.65 eV"}, "hole barrier": {"bar": "missed, with an error in a change of substrate of 0.80 eV, against a bar of 0.40 and 1.71 for predicting no change", "least_change_taken_as_resolved": "0.8 eV"}}, "failed": {"a barrier's change between two metals on one substrate": "an error of 0.44 eV, against a bar of 0.40 and 0.38 for predicting no change", "work of separation": "an error in a change of 1.04 J/m², against a bar of 0.45 and 0.54 for predicting no change"}}, "known_limit": "Against measurements of liquid metals on crystals with a gap, this method's works of separation did worse than predicting no change. They are those of ideal, clean faces, and can be many times the measured ones, above all on diamond, SiC and nitrides. Our DFT code often warns that a k-mesh, which is shifted off Γ, lacks the crystal's symmetry. For 107 bulk crystals with that warning, the HSE06 gaps were within 0.1 eV of VASP's. Its effect on the slabs is untested.", "warnings": ["Nothing tests how far the two crystals would react in time, or whether this interface could be grown. Other faces, endings or oxygen contents can give very different values."], "substrate": {"formula": "Sc2S3", "space_group": "Fddd", "lattice_lengths_A": [7.385, 10.382, 22.053], "face": "(001)", "cells_in_the_ending": 1, "outer_planes_before_relaxing": "ScS₂, Sc₂S₂ at 1.8 Å", "on_the_relaxed_bare_face": "each element's outermost atom lies at a depth of 0.0 Å for S and 0.3 Å for Sc", "hse06_gap_eV": 1.93, "r2scan_rvv10_gap_without_spin_orbit_coupling_eV": 1.31, "spin_orbit_coupling_included": false, "bare_ionisation_energy_eV": 6.01, "bare_electron_affinity_eV": 4.08}, "film": {"formula": "CoPt", "space_group": "P4/mmm", "lattice_lengths_A": [2.672, 2.672, 3.711], "face": "(100)", "cells_in_the_ending": 1, "outer_planes_before_relaxing": "Pt, Co at 1.3 Å, Pt at 2.7 Å", "on_the_relaxed_bare_face": "each element's outermost atom lies at a depth of 0.0 Å for Pt and 1.3 Å for Co", "note": "The lattice lengths are the unstrained crystal's, and the bare levels the strained film's.", "bare_work_function_eV": 4.76}, "fit": "4 cells of CoPt(100) on 1 of Sc₂S₃(001), with [02-1] along [110], in 38.3 Å² and 80 atoms; the film is strained by −0.5% and −2.9% in the plane and +1.8% along its normal", "values": {"electron_barrier_eV": 0.48, "hole_barrier_eV": 1.45, "work_of_separation_J_per_m2": 1.64, "shortest_distance_across_A": 2.4, "interface_dipole_eV": 0.2}, "standard_errors": {"work_of_separation_J_per_m2": 0.08, "electron_barrier_eV": 0.11, "hole_barrier_eV": 0.11, "interface_dipole_eV": 0.04, "shortest_distance_across_A": 0.03}, "definitions": {"electron_barrier_eV": "The substrate's conduction edge less the Fermi level.", "hole_barrier_eV": "The Fermi level less the substrate's valence edge.", "work_of_separation_J_per_m2": "The energy to part the interface into two relaxed slabs, with the film still strained.", "shortest_distance_across_A": "The shortest distance between an atom of the substrate and one of the film.", "interface_dipole_eV": "How far joining raises the film's levels against the substrate's, from where a common vacuum level puts them.", "standard_errors": "Rough allowances for tied endings, a field in a slab, charge in r²SCAN's bands or a semimetal's gap on the k-mesh. They aren't statistical, and leave out the method's own error."}, "search": ["the learned potential PET-MAD, with D3's dispersion, relaxed 32 placings of 2 pairs of endings, and has a work of separation of 2.05 J/m² for this one", "Sc₂S₃ ends, before relaxing and in one cell of its face, in ScS₂, Sc₂S₂ at 1.8 Å", "CoPt ends, before relaxing and in one cell of its face, in Pt, Co at 1.3 Å, Pt at 2.7 Å", "CoPt's (100) is (110) on the fcc-like axes that are often used for it", "the potential has no spin, and was given Ni in place of Co", "in the search, ferromagnetic CoPt kept its bulk's structure throughout"], "other_endings": ["in the same DFT with CoPt ending in Co, Pt at 1.3 Å, Co at 2.7 Å, which ranks 0.04 J/m² behind: electron barrier 0.25 eV, hole barrier 1.68 eV, dipole +0.12 eV and work of separation 1.47 J/m², with a bare work function of 4.45 eV for CoPt and Co–S nearest across (its joined cell's furthest atom, of Sc, moved 0.24 Å; less sure, for charge in r²SCAN's own bands)", "another pair of endings ties with the first, in this ranking or in the potential's alone, so its values could have come first"], "bonding": "shortest distance across 2.40 Å (Pt–S, the film's atom first); contacts within 1.17 times their covalent radii and 0.7 Å of both atoms' shortest: Pt–S 10.4 per nm² at 2.40–2.48 Å, Pt–Sc 5.2 per nm² at 2.70–2.71 Å, Co–Sc 2.6 per nm² at 3.10 Å", "structure": {"cell_A": [[6.371, 0.0, 0.0], [2.09, 6.018, 0.0], [0.0, 0.0, 48.0]], "symbols": "Sc S S Sc S S Sc S S Sc Sc S S Sc S S Sc S S Sc Sc S S Sc S S Sc S S Sc Sc S S Sc S S Sc S S Sc Co Pt Co Pt Co Pt Co Pt Co Pt Co Pt Co Pt Co Pt Co Pt Co Pt Co Pt Co Pt Co Pt Co Pt Co Pt Co Pt Co Pt Co Pt Co Pt Co Pt", "substrate_atoms": 40, "positions_from_the_learned_potential_A": [[4.23, 3.01, 7.18], [6.2, 4.43, 6.92], [2.26, 1.59, 6.92], [7.41, 3.01, 8.66], [5.28, 1.5, 8.79], [3.17, 4.52, 8.79], [3.18, 0.0, 8.69], [2.13, 1.57, 10.52], [6.33, 4.45, 10.52], [4.23, 3.01, 10.64], [7.42, 3.01, 12.4], [3.16, 4.45, 12.46], [5.3, 1.57, 12.46], [6.37, 0.0, 14.19], [6.38, 4.47, 14.25], [2.08, 1.55, 14.25], [4.23, 3.01, 14.3], [5.36, 1.48, 16.03], [3.1, 4.54, 16.03], [7.42, 3.01, 16.09], [6.37, 0.0, 17.91], [2.05, 1.53, 17.97], [6.41, 4.49, 17.97], [3.19, 0.0, 19.71], [3.13, 4.56, 19.76], [5.33, 1.46, 19.76], [1.04, 3.01, 19.81], [6.34, 4.58, 21.55], [2.12, 1.44, 21.55], [6.37, 0.0, 21.6], [3.18, 0.02, 23.43], [5.31, 1.43, 23.48], [3.19, 4.57, 23.48], [4.29, 3.04, 25.19], [2.09, 1.6, 25.12], [6.21, 4.69, 25.38], [8.4, 5.97, 25.28], [3.22, 4.41, 27.05], [5.39, 1.48, 27.07], [2.9, 0.45, 27.14], [2.74, 0.67, 41.08], [4.84, 4.43, 39.72], [2.74, 0.67, 38.36], [4.84, 4.43, 37.0], [2.74, 0.67, 35.64], [4.84, 4.43, 34.28], [2.74, 0.67, 32.92], [4.84, 4.43, 31.56], [2.74, 0.67, 30.2], [4.84, 4.43, 28.84], [2.71, 5.18, 41.08], [2.72, 2.93, 39.72], [2.71, 5.18, 38.36], [2.72, 2.93, 37.0], [2.71, 5.18, 35.64], [2.72, 2.93, 34.28], [2.71, 5.18, 32.92], [2.72, 2.93, 31.56], [2.71, 5.18, 30.2], [2.72, 2.93, 28.84], [6.97, 3.68, 41.08], [0.61, 1.42, 39.72], [6.97, 3.68, 38.36], [0.61, 1.42, 37.0], [6.97, 3.68, 35.64], [0.61, 1.42, 34.28], [6.97, 3.68, 32.92], [0.61, 1.42, 31.56], [6.97, 3.68, 30.2], [0.61, 1.42, 28.84], [4.85, 2.17, 41.08], [6.95, 5.93, 39.72], [4.85, 2.17, 38.36], [6.95, 5.93, 37.0], [4.85, 2.17, 35.64], [6.95, 5.93, 34.28], [4.85, 2.17, 32.92], [6.95, 5.93, 31.56], [4.85, 2.17, 30.2], [6.95, 5.93, 28.84]], "relaxed_positions_A": [[4.23, 3.01, 7.18], [6.2, 4.43, 6.92], [2.26, 1.59, 6.92], [7.41, 3.01, 8.66], [5.28, 1.5, 8.79], [3.17, 4.52, 8.79], [3.18, 0.0, 8.69], [2.13, 1.57, 10.52], [6.33, 4.45, 10.52], [4.23, 3.01, 10.64], [7.42, 3.01, 12.4], [3.16, 4.45, 12.46], [5.3, 1.57, 12.46], [6.37, 0.0, 14.19], [6.38, 4.47, 14.25], [2.08, 1.55, 14.25], [4.23, 3.01, 14.3], [5.36, 1.48, 16.03], [3.1, 4.54, 16.03], [7.42, 3.01, 16.09], [6.37, 0.0, 17.91], [2.05, 1.53, 17.97], [6.41, 4.49, 17.97], [3.19, 0.0, 19.71], [3.13, 4.56, 19.76], [5.33, 1.46, 19.76], [1.04, 3.01, 19.81], [6.34, 4.58, 21.55], [2.12, 1.44, 21.55], [6.37, 0.0, 21.6], [3.18, 0.02, 23.42], [5.31, 1.43, 23.47], [3.19, 4.56, 23.45], [4.29, 3.04, 25.17], [2.09, 1.6, 25.11], [6.22, 4.69, 25.38], [8.42, 5.96, 25.27], [3.24, 4.42, 27.03], [5.36, 1.46, 27.03], [2.93, 0.4, 27.11], [2.74, 0.67, 41.04], [4.84, 4.43, 39.68], [2.74, 0.67, 38.32], [4.84, 4.43, 36.96], [2.74, 0.67, 35.6], [4.84, 4.43, 34.24], [2.74, 0.67, 32.93], [4.85, 4.43, 31.57], [2.73, 0.68, 30.19], [4.84, 4.4, 28.9], [2.71, 5.18, 41.04], [2.73, 2.92, 39.68], [2.71, 5.18, 38.32], [2.73, 2.92, 36.96], [2.71, 5.18, 35.6], [2.73, 2.92, 34.24], [2.71, 5.18, 32.93], [2.72, 2.92, 31.55], [2.74, 5.22, 30.28], [2.68, 2.97, 28.86], [6.97, 3.68, 41.04], [0.61, 1.42, 39.68], [6.97, 3.68, 38.32], [0.61, 1.42, 36.96], [6.97, 3.68, 35.6], [0.61, 1.42, 34.24], [6.97, 3.67, 32.93], [0.62, 1.42, 31.55], [6.96, 3.69, 30.25], [0.58, 1.47, 28.85], [4.85, 2.17, 41.04], [6.96, 5.93, 39.68], [4.85, 2.17, 38.32], [6.96, 5.93, 36.96], [4.85, 2.17, 35.6], [6.96, 5.93, 34.24], [4.86, 2.17, 32.93], [6.95, 5.93, 31.57], [4.81, 2.16, 30.28], [6.98, 5.93, 28.9]], "largest_force_eV_per_A": 0.048}, "run_times": ["structure search with the learned potential PET-MAD and D3 (80 atoms): 146 s on 16 vCPUs (AMD EPYC).", "r²SCAN+rVV10 potentials and edges of a bulk crystal in our DFT code (20 atoms): 6 s on 16 vCPUs (AMD EPYC).", "HSE06 band edges of a bulk crystal in our DFT code (20 atoms): 10 s on 60 vCPUs (AMD EPYC).", "r²SCAN+rVV10 relaxation of a slab in our DFT code, 4 runs (40 to 80 atoms): 22 to 1,512 s each on 16 vCPUs (AMD EPYC).", "r²SCAN+rVV10 single point of a slab in our DFT code, 2 runs (80 atoms): 391 to 587 s each on 60 vCPUs (AMD EPYC, Intel Xeon).", "r²SCAN+rVV10 single point of a slab in our DFT code, 3 runs (40 atoms): 35 to 320 s each on 16 vCPUs (AMD EPYC, Intel Xeon).", "r²SCAN+rVV10 relaxation of a slab in our DFT code (40 atoms): 287 s on 16 vCPUs (AMD EPYC)."]}